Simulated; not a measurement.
{"property": "binding of a point defect to a dislocation", "host": "Al", "host_structure": "fcc", "dislocation": "1/2⟨110⟩ edge dislocation", "burgers_vector": "1/2⟨110⟩, 2.84 Å long", "line": "⟨112⟩", "glide_plane": "{111}", "defect": "Mo in place of Al", "series": ["Substitutes for Al, and its vacancy, at the 1/2⟨110⟩ edge dislocation in Al, by defect", "Mo in place of Al at the dislocations of Al, by dislocation", "Substitutional Mo at the 1/2⟨110⟩ edge dislocation in fcc elements, by host"], "definition": "The defect's energy in the perfect crystal less that at its best place found at the core, each over the same cell without it, so that a positive value means attraction. The defect is defined by the atoms added and removed, and may take any shape.", "cell": "A periodic cell of 744 atoms, 9.8 Å long along the line, has two straight dislocations of opposite sign. Each lies 25 Å from the nearest other, and the cell was strained to cancel its mean normal stresses across the line, which leaves shear stresses of up to 0.4 GPa. Like dislocations repeat every 44 Å on a glide plane, which makes a split or spread core narrower than a lone one. One dislocation takes the defect.", "method": "Plane-wave PAW DFT in our DFT code, at 0 K, with no vibrations or spin–orbit coupling. Every run has a cutoff of 330 eV (the middle of its fade, and below the program's default for many elements) and Gaussian smearing of 0.25 eV. PBEsol relaxed the structures, at its own lattice. The values in r²SCAN and RPBE are single points on those, scaled to each one's own volume. Each supercell's energy follows our DFT code's search for lower electronic states, magnetic ones included. The reference is a perfect supercell of 288 atoms with the same length along the line. Forces are under 0.02 eV/Å, with the atoms over 11 Å across the line from the defect held, on a 1×1×2 k-mesh that is shifted by a quarter step. Half-shifted meshes of 2×2×7 and 3×3×7 in the two cells, run from the same moments with no new search, change PBEsol's binding by -0.04 eV, which is added to each method's value. They also decide between places within 0.08 eV.", "search": "At the core the learned potential PET-MAD made 45 relaxations, from unlike sites and from random leaps. DFT relaxed 6 structures: the lowest of those and some sites picked for their strain or bonding. The perfect crystal was searched likewise, with 1 in DFT.", "known_errors": "This kind of calculation narrowly missed its check against measurements. r²SCAN gave 9 of 13 bindings within a factor of 1.5 (median error 18%), while H in Al, N in Fe, O in Ta and Ag in Al were 36 to 70% too weak. Differences between like cases had 13 of 16 signs right, but a median error of 53%, where 50% was allowed. That covers only the hosts Al, Fe, Ni, Cu, Ag, Ta and W. In a test with embedded-atom potentials, this cell bound a vacancy 16% more strongly in Al and 26% more strongly in Cu than a cell over twice as wide. In 5 DFT repeats, a line at least half as long again changed the binding by 0.015 eV (3%) on average. In 11 random cases, a search twice as wide and from another seed changed none by over 0.03 eV (3%). On nine bindings in Al, Cu, Mo and W, eight of them in smaller cells, r²SCAN in VASP differed by 0.012 eV (2%) on average, and by at most 0.035 eV (9%). On 27 in Al, Nb and Ta it differed by 0.029 eV (4%) on average, and most for Fe, whose moments differed too: by 0.12 eV (14%) in Ta, and by 0.23 eV in Nb, where our DFT code found no binding. In 58 tests of r²SCAN, PBEsol and RPBE on small cells, these settings gave forces within 0.5% of those at 600 eV with the default cores.", "doubts": ["Some of these results are doubtful; see the notes after them."], "binding_energy_eV": {"PBEsol": -0.03, "r²SCAN": -0.07, "RPBE": -0.03}, "agreement": "At least one is within 0.03 eV of zero, so the sign is unsure. They span 0.04 eV, or 92% of their mean size.", "by_place": {"about": "PBEsol's binding at each unlike place that it relaxed, on the relaxations' mesh, plus the finer meshes' change of the best place's binding. So the other rows can be 0.1 eV off.", "columns": ["x from the core's middle (Å)", "y", "the clean site's volume (% over the crystal's)", "nearest atoms", "binding (eV)"], "rows": [[3.3, -3.4, -2.4, "12 Al at 2.69–2.82 Å", -0.03], [3.4, -12.7, 0.0, "12 Al at 2.77–2.79 Å", 0.02, "between the dislocations"], [-0.8, -1.0, -1.4, "12 Al at 2.65–2.93 Å", -0.03], [-2.1, -1.0, -1.7, "12 Al at 2.65–3.08 Å", -0.04], [4.5, -1.0, -1.9, "11 Al at 2.64–2.81 Å", -0.06], [-2.4, 1.4, 8.0, "12 Al at 2.71–2.94 Å", -0.34]]}, "structures_in_PBEsol": {"about": "Of the main states. Atoms are given in Å from the guest, with z along the line, and at the core y normal to {111}. The crystal's nearest neighbours are 2.84 Å apart. A Löwdin charge depends on its basis, and suits only a comparison of the two places.", "clean_core": {"atoms_unlike_the_crystal's_by_common_neighbour_analysis_in_4.92_ang_of_line": {"hcp": 7, "other": 8}}, "at_the_core": {"ang_from_the_core's_middle": 4.7, "side": "the extra half-plane's (compressed)", "clean_site's_Voronoi_volume_percent_over_the_crystal's": -2.4, "nearest_atoms": "12 Al at 2.69–2.82 Å", "ang_off_its_site": 0.04, "host_atoms_that_moved_over_0.3_bonds": 0, "Lowdin_charge_e": 0.11, "moment_added_to_the_cell_muB": 0.0, "atoms": ["Mo 0.00 0.00 0.00", "Al -2.69 -0.05 -0.03", "Al 2.71 0.11 0.02", "Al -1.34 -0.02 2.39", "Al -1.39 2.27 0.68", "Al 1.37 0.03 -2.40", "Al 1.42 -2.24 -0.79", "Al 1.27 2.34 0.78", "Al -1.33 -0.05 -2.43", "Al 1.36 0.04 2.42", "Al -1.30 -2.32 -0.81", "Al 0.06 -2.28 1.61", "Al -0.04 2.27 -1.68", "Al -2.73 -2.41 1.64", "Al 2.65 2.51 -1.64", "Al 2.85 -2.26 1.68", "Al -0.05 2.34 3.27", "Al 0.06 -2.36 -3.33", "Al -2.75 2.40 -1.84"]}, "in_the_perfect_crystal": {"nearest_atoms": "12 Al at 2.77–2.79 Å", "ang_off_its_site": 0.0, "host_atoms_that_moved_over_0.3_bonds": 0, "Lowdin_charge_e": 0.13, "moment_added_to_the_cell_muB": 0.0, "atoms": ["Mo 0.00 0.00 0.00", "Al 0.00 -2.27 1.60", "Al 0.00 2.27 -1.60", "Al -1.39 -2.27 -0.81", "Al 1.39 2.27 0.81", "Al 2.78 0.00 0.00", "Al -2.78 0.00 0.00", "Al -1.39 0.00 -2.41", "Al 1.39 0.00 2.41", "Al 1.39 -2.27 -0.81", "Al -1.39 2.27 0.81", "Al 1.39 0.00 -2.42", "Al -1.39 0.00 2.42", "Al -2.87 2.34 -1.65", "Al 2.87 -2.34 1.65", "Al 2.87 2.34 -1.65", "Al -2.87 -2.34 1.65", "Al 0.00 -2.33 -3.35", "Al 0.00 2.33 3.35"]}}, "notes_on_the_results": {"doubts": ["The defect is hardly bound or is repelled, so the value is only that of the best place tried, 5 Å from the core's middle, and would tend to zero farther out."]}, "run_times": ["PBEsol relaxation of the host alone in the dipole's cell, with a search for lower electronic states, in our DFT code (744 atoms): 41 s on one H100.", "a search of a defect's sites and shapes, with the learned potential PET-MAD, 2 runs (288 to 744 atoms): 118 to 150 s each on 16 vCPUs (AMD EPYC, Intel Xeon).", "PBEsol relaxation of the defect in the dipole's cell, with a search for lower electronic states, in our DFT code, 5 runs (744 atoms): 42 to 54 s each on one H200.", "PBEsol relaxation of the defect in the dipole's cell, with a search for lower electronic states, in our DFT code (744 atoms): 52 s on one H100.", "PBEsol single point of the host alone in the dipole's cell, on a finer mesh, in our DFT code (744 atoms): 31 s on one H100.", "PBEsol single point of the defect in the dipole's cell, on a finer mesh, in our DFT code, 2 runs (744 atoms): 31 to 33 s each on one H200.", "PBEsol single point of the defect in the dipole's cell, on a finer mesh, in our DFT code (744 atoms): 35 s on one H100.", "r²SCAN single point of the defect in the dipole's cell, with a search for lower electronic states, in our DFT code (744 atoms): 63 s on one H200.", "r²SCAN single point of the host alone in the dipole's cell, with a search for lower electronic states, in our DFT code (744 atoms): 47 s on one H100.", "RPBE single point of the defect in the dipole's cell, with a search for lower electronic states, in our DFT code (744 atoms): 42 s on one H100.", "RPBE single point of the host alone in the dipole's cell, with a search for lower electronic states, in our DFT code (744 atoms): 30 s on one H200.", "PBEsol relaxation of the host alone in the perfect supercell, with a search for lower electronic states, in our DFT code (288 atoms): 209 s on 8 vCPUs (AMD EPYC).", "PBEsol relaxation of the defect in the perfect supercell, with a search for lower electronic states, in our DFT code (288 atoms): 530 s on 8 vCPUs (AMD EPYC).", "PBEsol single point of the host alone in the perfect supercell, on a finer mesh, in our DFT code (288 atoms): 161 s on 32 vCPUs (AMD EPYC).", "PBEsol single point of the defect in the perfect supercell, on a finer mesh, in our DFT code (288 atoms): 237 s on 32 vCPUs (AMD EPYC).", "r²SCAN single point of the defect in the perfect supercell, with a search for lower electronic states, in our DFT code (288 atoms): 1,166 s on 8 vCPUs (Intel Xeon).", "r²SCAN single point of the host alone in the perfect supercell, with a search for lower electronic states, in our DFT code (288 atoms): 309 s on 8 vCPUs (AMD EPYC).", "RPBE single point of the defect in the perfect supercell, with a search for lower electronic states, in our DFT code (288 atoms): 699 s on 8 vCPUs (Intel Xeon).", "RPBE single point of the host alone in the perfect supercell, with a search for lower electronic states, in our DFT code (288 atoms): 231 s on 8 vCPUs (AMD EPYC)."]}